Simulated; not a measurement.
{"formula": "Sc2Pd5Zn", "space_group": "Pbam", "property": "plasma frequency and Fermi velocity", "method": {"name": "r²SCAN", "program": "The DFT code and BoltzTraP2 26.3.1", "known_error": "In our tests on 28 metals, its plasma frequencies missed the measured ones by 13% in the median and were mostly too high, most of all in the magnets Fe and FeSn, at 1.7 and 2.6 times the measured."}, "notes": ["BoltzTraP2 interpolated the bands from 378 irreducible k-points. The sums over the Fermi surface are at 300 K, without spin–orbit coupling. The plasma frequency is Drude's, unscreened. All electrons are taken to have one mean free path λ, which isn't calculated. Correlations that make electrons heavier are left out."], "structure": {"cell": {"a": 5.576, "b": 11.004, "c": 4.047}, "sites": [["Sc", "4g", 0.2033, 0.1366, 0], ["Pd", "2b", 0, 0, 0.5], ["Pd", "4g", 0.2072, 0.3877, 0], ["Pd", "4h", 0.0467, 0.7457, 0.5], ["Zn", "2d", 0, 0.5, 0.5]], "relaxed_in": "r²SCAN", "starting_structure": "a guess, made by putting other elements into another crystal's structure, and relaxing or resizing it with learned potentials"}, "values": {"plasma_frequency_eV": 2.0, "rms_fermi_velocity_1e5_m_per_s": 3.86, "resistivity_times_mean_free_path_1e-16_ohm_m2": 53.5, "lowest_plasma_frequency_eV": 1.78, "highest_plasma_frequency_eV": 2.11, "resistivity_times_mean_free_path_along_best_axis_1e-16_ohm_m2": 46.8, "resistivity_times_mean_free_path_along_worst_axis_1e-16_ohm_m2": 65.5}, "ground_state": {"method": "r²SCAN", "program": "dft", "energy_above_hull_meV_per_atom": 0, "magnetic_order": "none"}, "notes_on_the_results": {"notes": ["The plasma frequency is 2.11 eV along a, 2.08 along b and 1.78 along c, with a root mean square of 2.00. On their own k-mesh, these sums have 0.16 states per eV and atom at the Fermi level.", "The resistivity times λ is 46.8 × 10⁻¹⁶ Ω m² along a, 51.5 along b and 65.5 along c, with a harmonic mean of 53.5."]}, "run_times": {"this_property": ["r²SCAN single point with band energies, 5 runs (16 atoms, 180 k-points): from 14 s (bands at 64 k-points) to 33 s (bands at 320 k-points) on 16 vCPUs, summing to 2.0 min.", "BoltzTraP2, band interpolation and Boltzmann transport, 3 runs (16 atoms, 6 bands): from 4 s (64 irreducible k-points) to 6 s (158 irreducible k-points) on 4 vCPUs (AMD EPYC), summing to 15 s.", "Together these used 34 vCPU-minutes."]}}